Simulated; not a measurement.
{"series": "Adsorption of the hydrides of C, N, O and F on β-Si₃N₄(0001) with 6.0 OH and 6.0 NH per nm², beyond DFT", "what_changes": "the element", "about": "These values are gathered from the members' own records, and the series may have further members that aren't given here. A pair of members is compared in the methods that have both. The methods disagree on it if two put it in opposite orders, each by more than any stated margin, and it's otherwise too close to tell if one is within that margin. Signs are counted likewise. A percentage is null where the mean size is within the margin. Agreement between methods doesn't show that they're right.", "quantities": [{"quantity": "adsorption energy, in eV", "methods_and_checks": ["Plane-wave PAW DFT, with one adsorbate in a periodic slab's cell. A learned potential proposed the poses, r²SCAN+rVV10 relaxed the best, and the other functionals took its lowest structure, which they relaxed again on metals and left as it was elsewhere, so another form may be lower in them. Each value is for the lowest structure found in which the adsorbate stays whole, counted from the clean slab and the free adsorbate, and is negative for binding. A member that reacted in every start, or in effect in its lowest structure, is missing. Reactions weren't searched for and no barrier was calculated, so a member with no remark on a lower product may be only metastable too. Members can also differ in their cell, as each one's coverage shows, and unlike surfaces in their slab's thickness and in how fully they're ended. The methods beyond DFT are single points on r²SCAN+rVV10's structures. The RPA takes the whole slab and PBEsol's orbitals, and rSE adds renormalised single excitations. A CCSD(T)-corrected value is RPA+rSE's on the slab, or failing that r²SCAN+rVV10's, plus CCSD(T)'s difference from it on a capped cluster."], "members": [{"member": "NH3", "note": "0.7 per nm²; hydrogen-bonded; counted from a metastable form of the clean slab; in r²SCAN+rVV10 its class is unchecked against measurements; in CCSD(T) its class is unchecked against measurements", "CCSD(T)-corrected": -0.59, "RPA+rSE": -0.61, "RPA": -0.52, "r²SCAN+rVV10": -0.67, "rev-vdW-DF2": -0.66, "RPBE-D3": -0.62, "HSE06-D3": -0.67, "ωB97M-V": -0.59}, {"member": "H2O", "note": "0.7 per nm²; hydrogen-bonded; counted from a metastable form of the clean slab; in r²SCAN+rVV10 its class is unchecked against measurements; in CCSD(T) its class is unchecked against measurements", "CCSD(T)-corrected": -0.53, "RPA+rSE": -0.56, "RPA": -0.48, "r²SCAN+rVV10": -0.63, "rev-vdW-DF2": -0.57, "RPBE-D3": -0.48, "HSE06-D3": -0.58, "ωB97M-V": -0.58}, {"member": "HF", "note": "0.7 per nm²; hydrogen-bonded; counted from a metastable form of the clean slab; in r²SCAN+rVV10 its class is unchecked against measurements; in CCSD(T) its class is unchecked against measurements", "CCSD(T)-corrected": -0.46, "RPA+rSE": -0.5, "RPA": -0.4, "r²SCAN+rVV10": -0.58, "rev-vdW-DF2": -0.52, "RPBE-D3": -0.44, "HSE06-D3": -0.52, "ωB97M-V": -0.5}], "agreement": {"margin": 0.05, "all methods": {"on_each_member's_sign": {"agree": 3, "disagree": 0}, "on_each_pair's_order": {"agree": 1, "disagree": 0, "too_close_to_tell": 2}}, "RPA+rSE against CCSD(T)-corrected": {"on_each_member's_sign": {"agree": 3, "disagree": 0}, "on_each_pair's_order": {"agree": 2, "disagree": 0, "too_close_to_tell": 1}, "mean_difference": -0.03, "mean_absolute_difference_as_percent_of_the_mean_size": 5.7, "mean_absolute_difference_in_changes_between_members_as_percent_of_their_mean_size": 15.4}, "RPA against CCSD(T)-corrected": {"on_each_member's_sign": {"agree": 3, "disagree": 0}, "on_each_pair's_order": {"agree": 2, "disagree": 0, "too_close_to_tell": 1}, "mean_difference": 0.06, "mean_absolute_difference_as_percent_of_the_mean_size": 11.4, "mean_absolute_difference_in_changes_between_members_as_percent_of_their_mean_size": 15.4}, "r²SCAN+rVV10 against CCSD(T)-corrected": {"on_each_member's_sign": {"agree": 3, "disagree": 0}, "on_each_pair's_order": {"agree": 1, "disagree": 0, "too_close_to_tell": 2}, "mean_difference": -0.1, "mean_absolute_difference_as_percent_of_the_mean_size": 19.0, "mean_absolute_difference_in_changes_between_members_as_percent_of_their_mean_size": 30.8}, "rev-vdW-DF2 against CCSD(T)-corrected": {"on_each_member's_sign": {"agree": 3, "disagree": 0}, "on_each_pair's_order": {"agree": 2, "disagree": 0, "too_close_to_tell": 1}, "mean_difference": -0.0567, "mean_absolute_difference_as_percent_of_the_mean_size": 10.8, "mean_absolute_difference_in_changes_between_members_as_percent_of_their_mean_size": 23.1}, "RPBE-D3 against CCSD(T)-corrected": {"on_each_member's_sign": {"agree": 3, "disagree": 0}, "on_each_pair's_order": {"agree": 2, "disagree": 0, "too_close_to_tell": 1}, "mean_difference": 0.0133, "mean_absolute_difference_as_percent_of_the_mean_size": 6.3, "mean_absolute_difference_in_changes_between_members_as_percent_of_their_mean_size": 61.5}, "HSE06-D3 against CCSD(T)-corrected": {"on_each_member's_sign": {"agree": 3, "disagree": 0}, "on_each_pair's_order": {"agree": 3, "disagree": 0}, "mean_difference": -0.0633, "mean_absolute_difference_as_percent_of_the_mean_size": 12.0, "mean_absolute_difference_in_changes_between_members_as_percent_of_their_mean_size": 23.1}, "ωB97M-V against CCSD(T)-corrected": {"on_each_member's_sign": {"agree": 3, "disagree": 0}, "on_each_pair's_order": {"agree": 2, "disagree": 0, "too_close_to_tell": 1}, "mean_difference": -0.03, "mean_absolute_difference_as_percent_of_the_mean_size": 5.7, "mean_absolute_difference_in_changes_between_members_as_percent_of_their_mean_size": 38.5}}}]}